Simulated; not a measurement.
{"formula": "Mn7B3", "space_group": "P6_3mc", "property": "orbital make-up of the electronic states", "method": {"name": "r²SCAN, with Löwdin's projections of the states", "program": "our DFT code", "known_error": "In our tests on 61 crystals, our DFT code and VASP agreed within 0.05 eV on a centre and 1 point on a share nine times in ten, but another choice of orbitals often changes a share by 10 to 60% of itself, and typically moves a centre by 0.1 eV, or by 0.3 for an early metal's d and 0.7 for a metal's p."}, "notes": ["Our DFT code projects the states on free atoms' orbitals, made orthogonal by Löwdin's method, and our own script averages over energy, so counts and shares are approximate.", "A shell's centre is the mean energy of the middle 80% of its filled states, over all its element's atoms, and its marks are the means around their 10% and 90% points. Its count includes its share of the bonds, so a formally empty shell has one too.", "Energies are from the Fermi level, and states are counted down to −12 eV, or −17 for B 2p. A shell may have gaps between its marks, so its centre is a mean and needn't be a level. Weight in a distant band can pull a mark far out, and the centre too.", "Densities of states are of both spins, and are converged to about 5%, except beside narrow peaks and in dips. Those at the Fermi level are averaged over about 0.1 eV, so beside a steep edge they take in its tail.", "The rest of the states lies in shells that aren't named, such as most elements' outer s, or in no orbital, as between the atoms. Most metals' empty p shells aren't projected on, so their neighbours' counts and shares take in part of that weight.", "The remaining notes are on the crystal's structure and ground state.", "r²SCAN can give a metal moments that are too large, or that the real one lacks, and can choose the wrong order."], "caution": "The crystal's structure or ground state is in some doubt; see the notes after the results.", "structure": {"cell": {"a": 7.388, "c": 4.427}, "sites": [["Mn", "2b", "1/3", "2/3", 0], ["Mn", "6c", 0.1294, 0.8706, 0.2267], ["Mn", "6c", 0.4593, 0.5407, 0.4995], ["B", "6c", 0.1834, 0.8166, 0.7654]], "relaxed_in": "r²SCAN", "starting_structure": "a guess, made by putting other elements into another crystal's structure, and relaxing or resizing it with learned potentials"}, "values": {"filled_shells": {"Mn 3d": {"electrons_per_atom": 5.7, "centre_eV": -2.62, "lower_mark_eV": -4.8, "upper_mark_eV": -0.8}, "B 2p": {"electrons_per_atom": 2.9, "centre_eV": -3.84, "lower_mark_eV": -6.2, "upper_mark_eV": -1.3}}, "states_at_the_fermi_level_per_eV_per_atom": 0.52, "mean_states_per_eV_per_atom_in_ranges_from_the_fermi_level": {"−1.5 to 0 eV": 0.87, "−0.3 to 0 eV": 0.48, "0 to 0.3 eV": 0.48, "0 to 1.5 eV": 0.73}, "shares_at_the_fermi_level_percent": {"Mn 3d": 81, "B 2p": 10, "the rest": 8}, "states_at_the_fermi_level_per_eV_per_atom_of_its_element": {"Mn 3d": 0.61, "B 2p": 0.18}}, "ground_state": {"method": "r²SCAN", "program": "our DFT code", "energy_above_hull_meV_per_atom": 105, "magnetic_order": "ferrimagnetic"}, "notes_on_the_results": {"notes": ["Within 1.5 eV of the Fermi level the density of states, per eV and atom and averaged over about 0.1 eV, is highest (1.52) at −1.40 eV. It stays above half of that from −1.73 to −0.73 eV, which reaches beyond those 1.5 eV. Within 1.5 eV of the Fermi level it is lowest (0.45) at +0.50 eV.", "The remaining notes are on the crystal's structure and ground state.", "In its magnetic order, a distortion shifts atoms by up to 0.06 Å, which is averaged out in the structure that is given."]}, "run_times": {"this_property": ["Our DFT code, r²SCAN single point with density of states (20 atoms, 288 k-points, 1,815-point k-mesh for the density of states, spin-polarised): 5.2 min on 16 vCPUs (Intel Xeon)."]}}